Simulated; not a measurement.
{"reaction": "Ga(C2H5)3 + AlH3 → GaH(C2H5)2 + AlH2(C2H5)", "what": "Exchange of ligands in the gas: C2H5 on Ga changes places with H on the Al of AlH3.", "about": "One reaction of two uncharged molecules in the gas. The first is a precursor for atomic layer or chemical vapour deposition, a fragment of one or the product of its earlier exchanges, and the other a co-reactant, etchant, by-product or radical that it may meet. Such reactions run where doses overlap, and are only analogues of those on a surface. The reaction was listed by rule, so the same pair may react faster in another way, and its molecules may never have been made. Each is taken as a monomer, though some, such as BH3 and many of Al's, dimerise. Formulas show which atoms are joined, and no multiple bonds.", "method": {"program": "PySCF 2.15.1, in Gaussian basis sets with density fitting. Elements beyond Kr have scalar-relativistic core potentials, and lighter ones no relativity.", "search": "The learned potential OrbMol-v2 searched each molecule's shapes, conformers and spins. It sought the path from random guesses with the bonds half made, and by drawing the free molecules together, and followed each saddle down on both sides. Isomers of one complex are taken to interconvert freely.", "structures": "The lowest few forms of each molecule and the lowest path's saddles were relaxed in ωB97X-D3(BJ), in def2-TZVP with def2-SVP on C and H. So were that path's intermediates, and the reactants' complex and the deepest one where the potential binds them by over 34 kJ/mol, in one whole spin. That functional also gave the harmonic vibrations (by finite differences), the dipoles, the Mayer bond orders and the Hirshfeld charges, whose free atoms are spherical, spin-restricted Hartree–Fock ones.", "energies": "Single points on those structures in def2-TZVPD, with no counterpoise correction. ωB97M-V is the main method, and each molecule has the spin that is lowest in it. Open shells are unrestricted, and so is a singlet saddle, pair's complex or molecule with a partly filled d shell, where ωB97X-D3(BJ) finds that lower. Those states were tested for stability only in that functional, from which the others start. The d⁰ molecules of Cr, Ru and Os were tested too, unless a doubt says otherwise, but are taken as open shells only where all four functionals prefer that by 8 kJ/mol or more, since exact exchange favours it. Other singlet molecules are restricted and untested. r²SCAN has no exact exchange, and usually puts barriers too low. Spin–orbit coupling is left out, but for the levels of free O, OH and halogen atoms, which are from separate first-order PBE0 runs in our DFT code.", "CCSD(T)": "On restricted Hartree–Fock orbitals with a frozen core, in def2-TZVPP, plus MP2's change on going to def2-QZVPP. It isn't extrapolated to a complete basis. Transition metals' outer s and p shells, and the d shells of Ga to Br and In to I, are correlated in these valence bases with no counterpoise correction, which overbinds their saddles and complexes (by up to 26 kJ/mol, or 39%, in a few tests in MP2).", "thermal_terms": "Ideal gases at 1 bar, of rigid rotors with unscaled harmonic vibrations, each in one conformer. The entropy of modes under about 100 cm⁻¹ is damped by Grimme's formula. All the methods share these terms.", "rates": "Transition-state theory from the free reactants over each saddle, with Eckart's tunnelling. That is in series with their meeting, as hard spheres 5 Å across, and with the products' parting, by detailed balance with such a meeting (or for a single product, with its falling apart at kT/h). They're forward rates, in the limit of high pressure, with any complex in a steady state. An error of 10 kJ/mol changes one eightfold at 300 °C. The shared entropies' error can be tenfold too, and isn't in the spread."}, "known_errors": ["Against measurements on small molecules, ωB97M-V missed three of our five marks. Its reaction enthalpies are off by 7 kJ/mol on average (8%) in 27 cases with no transition metal, which passed, and by 20 (24%) in 14 with one, which missed. Its 16 rates of abstraction are off threefold on average, which passed. Its 12 other rates are off twentyfold, and their changes between like cases by 106%, which missed. The worst are its only two of transition metals: Ti(NMe2)4 with NH3 is ten million times too slow, for no known reason, and Fe(CO)4 with H2, which changes spin, 20,000 times too fast. Its 20 activation energies are off by 7 kJ/mol (42%), which missed. In that order CCSD(T), which lacks that Ti case, is off by 6%, 16%, elevenfold, eightfold and 21%. Four more cases have no calculated rate. Nearly all the rates are of silanes and germanes, and none is of Mo, W, Ru, Rh or Ir, nor of an exchange between centres, a silylation, an addition to an oxo or a transfer of O.", "In 47 random cases with a rate, most of them small, a separate search from other random starts gave one over ten times higher in 1 (2%), by 300,000 times, and over ten times lower in 2.", "DFT refines only the potential's lowest saddle for a stage, unless that fails. "], "molecules": {"Ga(C2H5)3": {"spin": "singlet", "reacting_bonds": ["Ga–C 1.98 Å, order 1.01"], "charges_e": ["Ga +0.50"], "dipole_D": 0.0, "symmetry_number": 3}, "AlH3": {"spin": "singlet", "reacting_bonds": ["Al–H 1.59 Å, order 0.95"], "charges_e": ["Al +0.49"], "dipole_D": 0.0, "symmetry_number": 6}, "GaH(C2H5)2": {"spin": "singlet", "reacting_bonds": ["Ga–H 1.58 Å, order 0.95"], "charges_e": ["Ga +0.46"], "dipole_D": 0.68, "symmetry_number": 1}, "AlH2(C2H5)": {"spin": "singlet", "reacting_bonds": ["Al–C 1.95 Å, order 1.03"], "charges_e": ["Al +0.51"], "dipole_D": 0.8, "symmetry_number": 1}}, "reaction_enthalpy_at_298_K_kJ_mol": {"ωB97M-V": -9.5, "PW6B95-D3(BJ)": -10.0, "PBE0-D3(BJ)": -10.0, "r²SCAN-D4": -10.6, "CCSD(T)": -1.5, "range": "9.1 kJ/mol, 109% of their mean size", "signs": "too near zero to tell"}, "of_which_zero_point_kJ_mol": 2.2, "reaction_entropy_at_298_K_J_mol_K": 35.4, "ωB97M-V_reaction_free_energy_at_1_bar_kJ_mol": {"100 °C": -23.1, "200 °C": -27.3, "300 °C": -31.6, "400 °C": -36.0}, "paths": [{"whole_spin": "singlet", "tries": 216, "path": "The lowest that one search found. A lower one may exist.", "another_search": "Those tries were in two searches, of which the other gave a path that DFT didn't confirm whole.", "stages": [{"no_barrier": "On the potential the free reactants can fall together into an intermediate with both the old and the new bonds with no barrier. ωB97X-D3(BJ) single points at 22 places on that approach, from +6 to -128 kJ/mol over those molecules in their lowest spins, show none over 4 kJ/mol, though one between two of them wouldn't show, and that functional and basis tend to bind more than ωB97M-V does."}, {"no_barrier": "On the potential the free products can fall together into an intermediate with both the old and the new bonds with no barrier. ωB97X-D3(BJ) single points at 21 places on that approach, from +3 to -123 kJ/mol over those molecules in their lowest spins, show none over 4 kJ/mol, though one between two of them wouldn't show, and that functional and basis tend to bind more than ωB97M-V does."}], "lowest_complexes_found": [{"what": "the products' complex", "enthalpy_over_the_free_reactants_at_298_K_kJ_mol": {"ωB97M-V": -129.7, "PW6B95-D3(BJ)": -140.2, "PBE0-D3(BJ)": -143.4, "r²SCAN-D4": -146.7, "range": "17.0 kJ/mol, 12% of their mean size", "signs": "agree"}, "entropy_at_298_K_J_mol_K": -151.9, "parting": ["Ga–C 3.80 Å, order 0.00", "Al–H 1.74 Å, order 0.51"], "forming": ["Ga–H 1.77 Å, order 0.44", "Al–C 1.95 Å, order 1.05"], "other_bonds_between_the_two": ["Ga–Al 2.59 Å, order 0.34", "Ga–H 1.77 Å, order 0.42"], "charge_on_the_first_reactants_atoms_e": -0.01}, {"what": "an intermediate with both the old and the new bonds", "enthalpy_over_the_free_reactants_at_298_K_kJ_mol": {"ωB97M-V": -100.6, "PW6B95-D3(BJ)": -109.7, "PBE0-D3(BJ)": -111.8, "r²SCAN-D4": -115.5, "range": "14.9 kJ/mol, 14% of their mean size", "signs": "agree"}, "entropy_at_298_K_J_mol_K": -163.7, "parting": ["Ga–C 2.24 Å, order 0.46", "Al–H 1.73 Å, order 0.49"], "forming": ["Ga–H 1.75 Å, order 0.43", "Al–C 2.12 Å, order 0.62"], "other_bonds_between_the_two": ["Ga–Al 2.57 Å, order 0.28"], "charge_on_the_first_reactants_atoms_e": 0.11}]}], "rates": {"no_saddle": "The methods enter only by the reaction's free energy, so their agreement says nothing of the rate's error.", "°C": [100, 200, 300, 400], "log10_rate_constant_cm3_per_molecule_and_s": {"hard spheres": [-9.4, -9.3, -9.3, -9.2]}, "ωB97M-V_log10_chance_per_collision": [0.0, 0.0, 0.0, 0.0], "ωB97M-V_limited_at_300_°C_by": "the reactants' meeting, so this is only a ceiling, and the need to line up can make the real rate far lower"}, "run_times": ["search over shapes, conformers and spins, with the learned potential OrbMol-v2, 4 runs (4 to 22 atoms): 13 to 64 s each on 4 vCPUs (AMD EPYC, Intel Xeon).", "ωB97X-D3(BJ) relaxations and vibrations, and single points in four functionals, in PySCF, 2 runs (16 to 22 atoms): 351 to 920 s each on 8 vCPUs (AMD EPYC).", "ωB97X-D3(BJ) relaxations and vibrations, and single points in four functionals, in PySCF, 2 runs (4 to 10 atoms): 15 to 173 s each on 4 vCPUs (AMD EPYC).", "search for a reaction's path, with the learned potential OrbMol-v2, 2 runs (26 atoms): 1,153 to 1,419 s each on 16 vCPUs (AMD EPYC).", "ωB97X-D3(BJ) saddle search and vibrations, and single points in four functionals, in PySCF (26 atoms): 7,841 s on 8 vCPUs (AMD EPYC).", "ωB97X-D3(BJ) single points along a path, in PySCF, 3 runs (26 atoms): 456 to 834 s each on 8 vCPUs (AMD EPYC, Intel Xeon).", "ωB97X-D3(BJ) relaxation of a complex, its vibrations, and single points in four functionals, in PySCF, 6 runs (26 atoms): 1,990 to 3,534 s each on 8 vCPUs (AMD EPYC, Intel Xeon).", "CCSD(T) in a triple-zeta basis, and MP2 in that and a quadruple-zeta one, in PySCF (22 atoms): 4,328 s on 32 vCPUs (AMD EPYC).", "CCSD(T) in a triple-zeta basis, and MP2 in that and a quadruple-zeta one, in PySCF, 2 runs (4 to 10 atoms): 7 to 125 s each on 4 vCPUs (AMD EPYC).", "CCSD(T) in a triple-zeta basis, and MP2 in that and a quadruple-zeta one, in PySCF (16 atoms): 986 s on 16 vCPUs (AMD EPYC)."]}